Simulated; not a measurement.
{"series": "Diffusion of Zn along interfaces of Ir (fcc)", "what_changes": "the liner or cap", "about": "These values are gathered from the members' own records, and the series may have further members that aren't given here. A pair of members is compared in the methods that have both. The methods disagree on it if two put it in opposite orders, each by more than any stated margin, and it's otherwise too close to tell if one is within that margin. Signs are counted likewise. A percentage is null where the mean size is within the margin. Agreement between methods doesn't show that they're right.", "quantities": [{"quantity": "activation energy in the easiest direction, in eV", "methods_and_checks": ["r²SCAN forms and saddles in the DFT code, from a learned potential's search, with the other methods as single points on those structures, scaled to their own lattices. They're at 0 K, with one defect in a small periodic cell. Each activation energy counts from the lowest state in its own cell, so an interface that binds the mover can have a higher one than the crystal and still carry more. H, B, C, N and O were made to travel only as interstitials. Guests weren't tried inside the liner or cap. This sort missed its lab check, of activation energies along wires' interfaces. Differences between liners or caps were off by 0.39 eV, or 128% of their measured size. Real liners and caps are often amorphous, and ours are crystals."], "members": [{"member": "coincidence interface of Ir(111) with N-terminated TiN(111)", "r²SCAN": 1.74, "PBEsol": 1.84, "RPBE": 1.73}, {"member": "coincidence interface of Ir(111) with Si-terminated 3C-SiC(111)", "r²SCAN": 3.95, "PBEsol": 4.22, "RPBE": 3.66}, {"member": "coincidence interface of Ir(111) with Ta-terminated WC-type TaN(0001)", "r²SCAN": 3.47, "PBEsol": 3.74, "RPBE": 3.19}, {"member": "coincidence interface of Ir(111) with Ti-terminated TiN(111)", "note": "For Zn in place of Ir, with one Ir vacancy, at the interface: the host can rebuild around it into a structure that is 0.98 eV lower in r²SCAN, at the relaxations' settings. That was set aside, so its forms here are only metastable, and a route through rebuilt ones might have a lower top.", "r²SCAN": 3.81, "PBEsol": 4.12, "RPBE": 3.52}, {"member": "coincidence interface of Ir(111) with β-Si3N4(0001)", "r²SCAN": 3.7, "PBEsol": 3.89, "RPBE": 3.49}], "agreement": {"margin": 0.05, "all methods": {"on_each_member's_sign": {"agree": 5, "disagree": 0}, "on_each_pair's_order": {"agree": 9, "disagree": 0, "too_close_to_tell": 1}}, "PBEsol against r²SCAN": {"on_each_member's_sign": {"agree": 5, "disagree": 0}, "on_each_pair's_order": {"agree": 10, "disagree": 0}, "mean_difference": 0.228, "mean_absolute_difference_as_percent_of_the_mean_size": 6.8, "mean_absolute_difference_in_changes_between_members_as_percent_of_their_mean_size": 10.5}, "RPBE against r²SCAN": {"on_each_member's_sign": {"agree": 5, "disagree": 0}, "on_each_pair's_order": {"agree": 9, "disagree": 0, "too_close_to_tell": 1}, "mean_difference": -0.216, "mean_absolute_difference_as_percent_of_the_mean_size": 6.5, "mean_absolute_difference_in_changes_between_members_as_percent_of_their_mean_size": 13.4}}}, {"quantity": "segregation energy of the lowest state, in eV (negative where it's bound)", "methods_and_checks": ["r²SCAN forms and saddles in the DFT code, from a learned potential's search, with the other methods as single points on those structures, scaled to their own lattices. They're at 0 K, with one defect in a small periodic cell. Each activation energy counts from the lowest state in its own cell, so an interface that binds the mover can have a higher one than the crystal and still carry more. H, B, C, N and O were made to travel only as interstitials. Guests weren't tried inside the liner or cap. This sort missed its lab check, of activation energies along wires' interfaces. Differences between liners or caps were off by 0.39 eV, or 128% of their measured size. Real liners and caps are often amorphous, and ours are crystals."], "members": [{"member": "coincidence interface of Ir(111) with N-terminated TiN(111)", "r²SCAN": -0.84, "RPBE": -0.8}, {"member": "coincidence interface of Ir(111) with Si-terminated 3C-SiC(111)", "r²SCAN": -0.5, "PBEsol": -0.48, "RPBE": -0.48}, {"member": "coincidence interface of Ir(111) with Ta-terminated WC-type TaN(0001)", "r²SCAN": -0.26, "PBEsol": -0.25, "RPBE": -0.25}, {"member": "coincidence interface of Ir(111) with Ti-terminated TiN(111)", "note": "For Zn in place of Ir, with one Ir vacancy, at the interface: the host can rebuild around it into a structure that is 0.98 eV lower in r²SCAN, at the relaxations' settings. That was set aside, so its forms here are only metastable, and a route through rebuilt ones might have a lower top.", "r²SCAN": -0.2, "PBEsol": -0.18, "RPBE": -0.19}, {"member": "coincidence interface of Ir(111) with β-Si3N4(0001)", "r²SCAN": -0.94, "PBEsol": -0.99, "RPBE": -0.94}]}, {"quantity": "activation energy in the easiest direction less the perfect crystal's, in eV", "methods_and_checks": ["r²SCAN forms and saddles in the DFT code, from a learned potential's search, with the other methods as single points on those structures, scaled to their own lattices. They're at 0 K, with one defect in a small periodic cell. Each activation energy counts from the lowest state in its own cell, so an interface that binds the mover can have a higher one than the crystal and still carry more. H, B, C, N and O were made to travel only as interstitials. Guests weren't tried inside the liner or cap. This sort missed its lab check, of activation energies along wires' interfaces. Differences between liners or caps were off by 0.39 eV, or 128% of their measured size. Real liners and caps are often amorphous, and ours are crystals."], "members": [{"member": "coincidence interface of Ir(111) with N-terminated TiN(111)", "r²SCAN": -2.37, "PBEsol": -2.59, "RPBE": -2.15}, {"member": "coincidence interface of Ir(111) with Si-terminated 3C-SiC(111)", "r²SCAN": -0.16, "PBEsol": -0.22, "RPBE": -0.21}, {"member": "coincidence interface of Ir(111) with Ta-terminated WC-type TaN(0001)", "r²SCAN": -0.64, "PBEsol": -0.69, "RPBE": -0.68}, {"member": "coincidence interface of Ir(111) with Ti-terminated TiN(111)", "note": "For Zn in place of Ir, with one Ir vacancy, at the interface: the host can rebuild around it into a structure that is 0.98 eV lower in r²SCAN, at the relaxations' settings. That was set aside, so its forms here are only metastable, and a route through rebuilt ones might have a lower top.", "r²SCAN": -0.3, "PBEsol": -0.32, "RPBE": -0.36}, {"member": "coincidence interface of Ir(111) with β-Si3N4(0001)", "r²SCAN": -0.4, "PBEsol": -0.55, "RPBE": -0.39}], "agreement": {"margin": 0.05, "all methods": {"on_each_member's_sign": {"agree": 5, "disagree": 0}, "on_each_pair's_order": {"agree": 9, "disagree": 0, "too_close_to_tell": 1}}, "PBEsol against r²SCAN": {"on_each_member's_sign": {"agree": 5, "disagree": 0}, "on_each_pair's_order": {"agree": 10, "disagree": 0}, "mean_difference": -0.1, "mean_absolute_difference_as_percent_of_the_mean_size": 12.9, "mean_absolute_difference_in_changes_between_members_as_percent_of_their_mean_size": 10.5}, "RPBE against r²SCAN": {"on_each_member's_sign": {"agree": 5, "disagree": 0}, "on_each_pair's_order": {"agree": 9, "disagree": 0, "too_close_to_tell": 1}, "mean_difference": 0.016, "mean_absolute_difference_as_percent_of_the_mean_size": 9.8, "mean_absolute_difference_in_changes_between_members_as_percent_of_their_mean_size": 13.0}}}, {"quantity": "activation energy of that mover's dilute flux in the easiest direction less the perfect crystal's, in eV (with the segregation energy counted)", "methods_and_checks": ["r²SCAN forms and saddles in the DFT code, from a learned potential's search, with the other methods as single points on those structures, scaled to their own lattices. They're at 0 K, with one defect in a small periodic cell. Each activation energy counts from the lowest state in its own cell, so an interface that binds the mover can have a higher one than the crystal and still carry more. H, B, C, N and O were made to travel only as interstitials. Guests weren't tried inside the liner or cap. This sort missed its lab check, of activation energies along wires' interfaces. Differences between liners or caps were off by 0.39 eV, or 128% of their measured size. Real liners and caps are often amorphous, and ours are crystals."], "members": [{"member": "coincidence interface of Ir(111) with N-terminated TiN(111)", "r²SCAN": -3.21, "PBEsol": -3.74, "RPBE": -2.95}, {"member": "coincidence interface of Ir(111) with Si-terminated 3C-SiC(111)", "r²SCAN": -0.66, "PBEsol": -0.69, "RPBE": -0.69}, {"member": "coincidence interface of Ir(111) with Ta-terminated WC-type TaN(0001)", "r²SCAN": -0.89, "PBEsol": -0.94, "RPBE": -0.93}, {"member": "coincidence interface of Ir(111) with Ti-terminated TiN(111)", "note": "For Zn in place of Ir, with one Ir vacancy, at the interface: the host can rebuild around it into a structure that is 0.98 eV lower in r²SCAN, at the relaxations' settings. That was set aside, so its forms here are only metastable, and a route through rebuilt ones might have a lower top.", "r²SCAN": -0.5, "PBEsol": -0.5, "RPBE": -0.55}, {"member": "coincidence interface of Ir(111) with β-Si3N4(0001)", "r²SCAN": -1.34, "PBEsol": -1.53, "RPBE": -1.33}], "agreement": {"margin": 0.05, "all methods": {"on_each_member's_sign": {"agree": 5, "disagree": 0}, "on_each_pair's_order": {"agree": 10, "disagree": 0}}, "PBEsol against r²SCAN": {"on_each_member's_sign": {"agree": 5, "disagree": 0}, "on_each_pair's_order": {"agree": 10, "disagree": 0}, "mean_difference": -0.16, "mean_absolute_difference_as_percent_of_the_mean_size": 12.1, "mean_absolute_difference_in_changes_between_members_as_percent_of_their_mean_size": 20.0}, "RPBE against r²SCAN": {"on_each_member's_sign": {"agree": 5, "disagree": 0}, "on_each_pair's_order": {"agree": 10, "disagree": 0}, "mean_difference": 0.03, "mean_absolute_difference_as_percent_of_the_mean_size": 5.9, "mean_absolute_difference_in_changes_between_members_as_percent_of_their_mean_size": 11.0}}}]}